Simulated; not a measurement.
{"material": "P6₃/mmc Os(0001) on R-3m NaScO₂(0001)", "family": "metals on semiconductors and insulators", "design": {"substrate": "NaScO2", "film": "Os", "fit": 1}, "method": "One abrupt interface between two stoichiometric slabs in vacuum, at 0 K, with the film strained to the substrate. Indices are on the axes of each space group's standard setting. Each crystal was relaxed beforehand in r²SCAN+rVV10 in VASP. The learned potential PET-MAD ranked its faces and endings, and with D3 chose the arrangement, and but for magnetic metals and some other magnets set the film's thinning and inner displacements and each slab's far face, which DFT holds as they are. r²SCAN+rVV10 in our DFT code (PAW, 480 eV, dipole correction) relaxed up to 6 Å on each side of the interface, and the same atoms of each slab alone, for up to three pairs of endings. The values are those of the pair with the highest work of separation less the cost of its two cuts, which is the potential's less what the bare slabs gain in DFT. Band edges are those of the unstrained bulk crystals in HSE06, plus any spin–orbit shift from r²SCAN in VASP, lined up by the atoms' potentials in each slab's middle, and followed to the interface along any field there.", "check_against_measurements": {"summary": "The barriers were compared with published measurements on 249 pairs, whatever face was measured and with a pair's two barriers related by its measured gap, and were 0.45 eV off for electrons and 0.53 for holes (root mean square), with the largest misses on wide gaps. Their differences between two substrates under one metal beat predicting none, though for electrons only narrowly without the gaps of over 5 eV, but those between two metals on one substrate didn't: they were 0.44 eV off against 0.38, though 70% of those measured at 0.2 eV or more had the right sign. The works were compared with those of 62 pairs, mostly from liquid drops on ceramics or glass and then raised by 28% (the median by which the solid metals' calculated surface energies exceed their liquids' measured surface tensions), and were 0.76 J/m² too high on average, most of all on nitrides, SiC and diamond, and their differences were worse than predicting none (1.04 against 0.54 J/m²). The dipole is unchecked. Where two metals' barriers were calculated to differ by 0.65 eV or more, the measured difference was typically a third of that, so a ranking of metals is the calculation's, and may not hold in real contacts. The 25 electron barriers that were calculated at 0.6 eV or less, with 1.5 eV or more for holes, were 0.5 eV too low on average. About a fifth of the library was added after this comparison: most of its magnets, ordered alloys and semimetals, every crystal of over 24 atoms, and those with Pr, Nd or a noble gas. Eleven electron barriers with those metals, seven of them Cr's, were then 0.77 eV off, or 0.43 without Cr on BN, which was 2.2 eV too low. Three more were stopped unfinished.", "properties": {"electron barrier": {"bar": "missed, with an error in a change of substrate of 0.63 eV, against a bar of 0.40 and 1.31 for predicting no change", "least_change_taken_as_resolved": "0.65 eV"}, "hole barrier": {"bar": "missed, with an error in a change of substrate of 0.80 eV, against a bar of 0.40 and 1.71 for predicting no change", "least_change_taken_as_resolved": "0.8 eV"}}, "failed": {"a barrier's change between two metals on one substrate": "an error of 0.44 eV, against a bar of 0.40 and 0.38 for predicting no change", "work of separation": "an error in a change of 1.04 J/m², against a bar of 0.45 and 0.54 for predicting no change"}}, "known_limit": "Against measurements of liquid metals on crystals with a gap, this method's works of separation did worse than predicting no change. They are those of ideal, clean faces, and can be many times the measured ones, above all on diamond, SiC and nitrides. Our DFT code often warns that a k-mesh, which is shifted off Γ, lacks the crystal's symmetry. For 107 bulk crystals with that warning, the HSE06 gaps were within 0.1 eV of VASP's. Its effect on the slabs is untested.", "warnings": ["Nothing tests how far the two crystals would react in time, or whether this interface could be grown. Other faces, endings or oxygen contents can give very different values."], "caution": "Some of these results are doubtful; see the notes after them.", "substrate": {"formula": "NaScO2", "space_group": "R-3m", "lattice_lengths_A": [3.155, 3.155, 16.061], "face": "(0001)", "cells_in_the_ending": 2, "outer_planes_before_relaxing": "Na, O₂ at 1.6 Å, Sc₂ at 2.7 Å", "on_the_relaxed_bare_face": "each element's outermost atom lies at a depth of 0.0 Å for Na, 1.3 Å for O and 2.3 Å for Sc", "hse06_gap_eV": 5.79, "r2scan_rvv10_gap_without_spin_orbit_coupling_eV": 4.54, "spin_orbit_coupling_included": false, "bare_ionisation_energy_eV": 2.89, "bare_electron_affinity_eV": -2.9}, "film": {"formula": "Os", "space_group": "P6_3/mmc", "lattice_lengths_A": [2.728, 2.728, 4.315], "face": "(0001)", "cells_in_the_ending": 1, "outer_planes_before_relaxing": "Os, Os at 2.2 Å", "note": "The lattice lengths are the unstrained crystal's, and the bare levels the strained film's.", "bare_work_function_eV": 5.46}, "fit": "8 cells of Os(0001) on 6 of NaScO₂(0001), with [11-20] along [1-100], in 51.7 Å² and 144 atoms; the film is strained by +0.1% and +0.1% in the plane and +0.1% along its normal", "values": {"electron_barrier_eV": 4.99, "hole_barrier_eV": 0.8, "work_of_separation_J_per_m2": 0.62, "shortest_distance_across_A": 2.99, "interface_dipole_eV": 3.37}, "standard_errors": {}, "definitions": {"electron_barrier_eV": "The substrate's conduction edge less the Fermi level.", "hole_barrier_eV": "The Fermi level less the substrate's valence edge.", "work_of_separation_J_per_m2": "The energy to part the interface into two relaxed slabs, with the film still strained.", "shortest_distance_across_A": "The shortest distance between an atom of the substrate and one of the film.", "interface_dipole_eV": "How far joining raises the film's levels against the substrate's, from where a common vacuum level puts them."}, "search": ["the learned potential PET-MAD, with D3's dispersion, relaxed 32 placings, and has a work of separation of 1.03 J/m² for this one", "NaScO₂(0001) is made neutral by a partly filled outer plane, and ends, before relaxing and in 2 cells of its face, in Na, O₂ at 1.6 Å, Sc₂ at 2.7 Å", "Os ends, before relaxing and in one cell of its face, in Os, Os at 2.2 Å"], "other_endings": [], "bonding": "shortest distance across 2.99 Å (Os–Na, the film's atom first); contacts within 1.17 times their covalent radii and 0.7 Å of both atoms' shortest: Os–Na 13.5 per nm² at 2.99–3.39 Å", "structure": {"cell_A": [[-4.732, -2.732, 0.0], [4.732, -8.197, 0.0], [0.0, 0.0, 48.0]], "symbols": "Na O O Sc Sc O O Na Na O O Sc Sc O O Na Na O O Sc Sc O O Na Na O O Sc Sc O O Na Na O O Sc Sc O O Na Na O O Sc Sc O O Na Na O O Sc Sc O O Na Na O O Sc Sc O O Na Na O O Sc Sc O O Na Na O O Sc Sc O O Na Na O O Sc Sc O O Na Na O O Sc Sc O O Na Os Os Os Os Os Os Os Os Os Os Os Os Os Os Os Os Os Os Os Os Os Os Os Os Os Os Os Os Os Os Os Os Os Os Os Os Os Os Os Os Os Os Os Os Os Os Os Os", "substrate_atoms": 96, "positions_from_the_learned_potential_A": [[-1.63, -4.59, 6.74], [-3.12, -5.45, 8.14], [-0.04, -5.49, 8.04], [0.02, -3.63, 9.1], [-1.59, -6.38, 9.22], [-1.56, -4.54, 10.29], [1.56, -4.57, 10.26], [0.01, -5.46, 11.81], [1.57, -2.74, 11.83], [-1.58, -6.38, 13.4], [0.0, -3.64, 13.4], [1.58, -4.55, 14.51], [-1.58, -4.55, 14.51], [-0.0, -5.46, 15.62], [1.58, -2.73, 15.62], [0.0, -3.64, 17.18], [-1.58, -6.38, 17.18], [-1.58, -4.55, 18.75], [1.58, -4.55, 18.75], [-3.16, -5.46, 19.86], [0.0, -5.46, 19.86], [-0.0, -3.64, 20.97], [-1.58, -6.38, 20.97], [1.59, -4.55, 22.6], [-1.59, -4.56, 22.62], [-0.02, -5.48, 24.09], [-3.14, -5.45, 24.12], [-1.61, -6.39, 25.32], [0.0, -3.64, 25.2], [1.54, -4.58, 26.25], [-1.54, -4.53, 26.33], [0.05, -5.43, 27.74], [-3.21, -1.86, 6.74], [-4.7, -2.71, 8.14], [-1.62, -2.76, 8.04], [3.18, -9.09, 9.1], [-3.17, -3.65, 9.22], [-3.14, -1.81, 10.29], [-0.02, -1.83, 10.26], [-1.57, -2.73, 11.81], [-0.01, -0.01, 11.83], [-3.16, -3.64, 13.4], [-1.58, -0.91, 13.4], [0.0, -1.82, 14.51], [-3.16, -1.82, 14.51], [-1.58, -2.73, 15.62], [-0.0, -0.0, 15.62], [-1.58, -0.91, 17.18], [-3.16, -3.64, 17.18], [-3.16, -1.82, 18.75], [0.0, -1.82, 18.75], [-4.73, -2.73, 19.86], [-1.58, -2.73, 19.86], [-1.58, -0.91, 20.97], [-3.16, -3.64, 20.97], [0.01, -1.82, 22.6], [1.56, -10.02, 22.62], [-1.6, -2.75, 24.09], [0.02, -10.92, 24.12], [-3.18, -3.66, 25.32], [3.16, -9.1, 25.19], [-0.04, -1.84, 26.24], [1.61, -9.99, 26.33], [-1.52, -2.69, 27.71], [-0.05, -7.32, 6.74], [-1.55, -8.18, 8.14], [1.54, -8.22, 8.04], [1.6, -6.36, 9.1], [-0.02, -9.12, 9.22], [0.02, -7.28, 10.29], [3.14, -7.3, 10.26], [1.59, -8.19, 11.81], [3.15, -5.47, 11.83], [0.0, -9.11, 13.4], [1.58, -6.38, 13.4], [3.16, -7.29, 14.51], [0.0, -7.29, 14.51], [1.58, -8.2, 15.62], [3.16, -5.46, 15.62], [1.58, -6.38, 17.18], [-0.0, -9.11, 17.18], [0.0, -7.29, 18.75], [3.16, -7.29, 18.75], [-1.58, -8.2, 19.86], [1.58, -8.2, 19.86], [1.58, -6.38, 20.97], [-0.0, -9.11, 20.97], [3.17, -7.28, 22.6], [-0.01, -7.3, 22.62], [1.56, -8.21, 24.09], [-1.56, -8.19, 24.12], [-0.03, -9.12, 25.32], [1.58, -6.37, 25.2], [3.11, -7.31, 26.24], [0.04, -7.26, 26.33], [1.63, -8.15, 27.73], [1.53, -5.37, 41.26], [0.74, -6.74, 39.18], [1.53, -5.37, 37.0], [0.74, -6.73, 34.84], [1.53, -5.37, 32.66], [0.74, -6.74, 30.58], [-3.2, -5.37, 41.26], [0.74, -4.0, 39.18], [-3.2, -5.37, 37.0], [0.74, -4.0, 34.85], [-3.2, -5.37, 32.66], [0.74, -4.0, 30.57], [-0.83, -6.73, 41.26], [-1.63, -8.1, 39.18], [-0.84, -6.74, 37.0], [-1.63, -8.1, 34.85], [-0.84, -6.74, 32.66], [-1.63, -8.1, 30.55], [-0.83, -4.0, 41.26], [-1.63, -5.37, 39.18], [-0.84, -4.0, 37.0], [-1.63, -5.37, 34.85], [-0.83, -4.01, 32.67], [-1.62, -5.37, 30.57], [-0.83, -1.27, 41.26], [-1.63, -2.64, 39.18], [-0.84, -1.27, 37.0], [-1.63, -2.64, 34.85], [-0.83, -1.27, 32.67], [-1.63, -2.63, 30.6], [-0.83, -9.47, 41.26], [3.11, -8.1, 39.18], [-0.84, -9.47, 37.0], [3.11, -8.1, 34.85], [-0.84, -9.46, 32.66], [3.12, -8.11, 30.58], [-3.2, -2.64, 41.26], [-3.99, -4.0, 39.18], [-3.2, -2.64, 37.0], [-3.99, -4.01, 34.85], [-3.21, -2.64, 32.67], [-3.99, -4.0, 30.57], [1.53, -8.1, 41.26], [0.74, -9.47, 39.18], [1.53, -8.1, 37.0], [0.74, -9.47, 34.85], [1.53, -8.11, 32.66], [0.74, -9.48, 30.57]], "relaxed_positions_A": [[-1.63, -4.59, 6.74], [-3.12, -5.45, 8.14], [-0.04, -5.49, 8.04], [0.02, -3.63, 9.1], [-1.59, -6.38, 9.22], [-1.56, -4.54, 10.29], [1.56, -4.57, 10.26], [0.01, -5.46, 11.81], [1.57, -2.74, 11.83], [-1.58, -6.38, 13.4], [0.0, -3.64, 13.4], [1.58, -4.55, 14.51], [-1.58, -4.55, 14.51], [0.0, -5.46, 15.62], [1.58, -2.73, 15.62], [0.0, -3.64, 17.18], [-1.58, -6.38, 17.18], [-1.58, -4.55, 18.75], [1.58, -4.55, 18.75], [-3.16, -5.46, 19.86], [0.0, -5.46, 19.86], [0.0, -3.64, 20.97], [-1.58, -6.38, 20.97], [1.59, -4.55, 22.54], [-1.59, -4.56, 22.56], [-0.02, -5.48, 24.08], [-3.14, -5.45, 24.12], [-1.6, -6.39, 25.3], [0.0, -3.64, 25.16], [1.53, -4.58, 26.23], [-1.54, -4.53, 26.32], [0.05, -5.43, 27.71], [-3.21, -1.86, 6.74], [-4.7, -2.71, 8.14], [-1.62, -2.76, 8.04], [3.18, -9.09, 9.1], [-3.17, -3.65, 9.22], [-3.14, -1.81, 10.29], [-0.02, -1.83, 10.26], [-1.57, -2.73, 11.81], [-0.01, -0.01, 11.83], [-3.16, -3.64, 13.4], [-1.58, -0.91, 13.4], [0.0, -1.82, 14.51], [-3.16, -1.82, 14.51], [-1.58, -2.73, 15.62], [0.0, 0.0, 15.62], [-1.58, -0.91, 17.18], [-3.16, -3.64, 17.18], [-3.16, -1.82, 18.75], [0.0, -1.82, 18.75], [-4.73, -2.73, 19.86], [-1.58, -2.73, 19.86], [-1.58, -0.91, 20.97], [-3.16, -3.64, 20.97], [0.01, -1.82, 22.54], [1.56, -10.02, 22.56], [-1.6, -2.74, 24.08], [0.02, -10.92, 24.12], [-3.18, -3.66, 25.3], [3.16, -9.1, 25.16], [-0.04, -1.85, 26.23], [1.62, -9.99, 26.32], [-1.52, -2.7, 27.69], [-0.05, -7.32, 6.74], [-1.55, -8.18, 8.14], [1.54, -8.22, 8.04], [1.6, -6.36, 9.1], [-0.02, -9.12, 9.22], [0.02, -7.28, 10.29], [3.14, -7.3, 10.26], [1.59, -8.19, 11.81], [3.15, -5.47, 11.83], [0.0, -9.11, 13.4], [1.58, -6.38, 13.4], [3.16, -7.29, 14.51], [0.0, -7.29, 14.51], [1.58, -8.2, 15.62], [3.16, -5.46, 15.62], [1.58, -6.38, 17.18], [0.0, -9.11, 17.18], [0.0, -7.29, 18.75], [3.16, -7.29, 18.75], [-1.58, -8.2, 19.86], [1.58, -8.2, 19.86], [1.58, -6.38, 20.97], [0.0, -9.11, 20.97], [3.17, -7.28, 22.54], [-0.02, -7.29, 22.56], [1.55, -8.21, 24.09], [-1.56, -8.19, 24.13], [-0.03, -9.12, 25.3], [1.58, -6.37, 25.17], [3.11, -7.31, 26.24], [0.04, -7.26, 26.32], [1.63, -8.16, 27.71], [1.54, -5.38, 41.33], [0.75, -6.75, 39.25], [1.54, -5.38, 37.07], [0.74, -6.73, 34.87], [1.54, -5.37, 32.73], [0.74, -6.74, 30.66], [-3.19, -5.38, 41.33], [0.75, -4.01, 39.25], [-3.19, -5.38, 37.07], [0.74, -4.0, 34.88], [-3.2, -5.37, 32.73], [0.74, -4.0, 30.66], [-0.82, -6.74, 41.33], [-1.61, -8.11, 39.25], [-0.83, -6.75, 37.07], [-1.62, -8.1, 34.88], [-0.83, -6.74, 32.73], [-1.62, -8.1, 30.65], [-0.82, -4.01, 41.33], [-1.61, -5.38, 39.25], [-0.83, -4.01, 37.07], [-1.62, -5.37, 34.88], [-0.83, -4.01, 32.73], [-1.62, -5.36, 30.66], [-0.82, -1.28, 41.33], [-1.61, -2.65, 39.25], [-0.83, -1.28, 37.07], [-1.62, -2.63, 34.88], [-0.83, -1.27, 32.74], [-1.62, -2.63, 30.68], [-0.82, -9.48, 41.33], [3.12, -8.11, 39.25], [-0.83, -9.48, 37.07], [3.11, -8.1, 34.88], [-0.83, -9.47, 32.73], [3.12, -8.1, 30.66], [-3.19, -2.65, 41.33], [-3.98, -4.01, 39.25], [-3.19, -2.65, 37.07], [-3.99, -4.0, 34.88], [-3.2, -2.64, 32.74], [-3.99, -4.01, 30.65], [1.54, -8.11, 41.33], [0.75, -9.48, 39.25], [1.54, -8.11, 37.07], [0.74, -9.46, 34.88], [1.54, -8.11, 32.73], [0.75, -9.47, 30.66]], "largest_force_eV_per_A": 0.026}, "notes_on_the_results": {"warnings": ["Alone, the slab of NaScO₂ has states deep in its gap, as a face that isn't fully reconstructed does. Its bare levels, the dipole and the work may therefore be far from a real surface's, and so may the line-up where the crystals hardly bond."]}, "run_times": ["structure search with the learned potential PET-MAD and D3 (144 atoms): 202 s on 16 vCPUs (AMD EPYC).", "r²SCAN+rVV10 potentials and edges of a bulk crystal in our DFT code (4 atoms): 4 s on 16 vCPUs (AMD EPYC).", "HSE06 band edges of a bulk crystal in our DFT code (4 atoms): 6 s on 16 vCPUs (AMD EPYC).", "r²SCAN+rVV10 relaxation of a slab in our DFT code, 3 runs (48 to 144 atoms): 42 to 722 s each on 16 vCPUs (AMD EPYC).", "r²SCAN+rVV10 single point of a slab in our DFT code (144 atoms): 278 s on 60 vCPUs (Intel Xeon).", "r²SCAN+rVV10 single point of a slab in our DFT code, 2 runs (48 to 96 atoms): 27 to 112 s each on 16 vCPUs (AMD EPYC)."]}